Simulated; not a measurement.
{"series": "Adsorption of compounds of Al on AlN(0001), with NH₂ on three in four of the top Al atoms and NH₃ on the rest, beyond DFT", "what_changes": "the ligands", "about": "These values are gathered from the members' own records, and the series may have further members that aren't given here. A pair of members is compared in the methods that have both. The methods disagree on it if two put it in opposite orders, each by more than any stated margin, and it's otherwise too close to tell if one is within that margin. Signs are counted likewise. A percentage is null where the mean size is within the margin. Agreement between methods doesn't show that they're right.", "quantities": [{"quantity": "adsorption energy, in eV", "methods_and_checks": ["Plane-wave PAW DFT, with one adsorbate in a periodic slab's cell. A learned potential proposed the poses, r²SCAN+rVV10 relaxed the best, and the other functionals took its lowest structure, which they relaxed again on metals and left as it was elsewhere, so another form may be lower in them. Each value is for the lowest structure found in which the adsorbate stays whole, counted from the clean slab and the free adsorbate, and is negative for binding. A member that reacted in every start, or in effect in its lowest structure, is missing. Reactions weren't searched for and no barrier was calculated, so a member with no remark on a lower product may be only metastable too. Members can also differ in their cell, as each one's coverage shows, and unlike surfaces in their slab's thickness and in how fully they're ended. The methods beyond DFT are single points on r²SCAN+rVV10's structures. The RPA takes the whole slab and PBEsol's orbitals, and rSE adds renormalised single excitations. A CCSD(T)-corrected value is RPA+rSE's on the slab, or failing that r²SCAN+rVV10's, plus CCSD(T)'s difference from it on a capped cluster."], "members": [{"member": "AlCl3", "note": "1.0 per nm²; Al bonded to the surface's N at 2.05 Å, hydrogen-bonded; counted from the monomer, though its vapour can be largely dimers; in r²SCAN+rVV10 its class is unchecked against measurements; in RPA+rSE its class is unchecked against measurements", "RPA+rSE": -2.37, "RPA": -2.17, "r²SCAN+rVV10": -2.52, "rev-vdW-DF2": -2.22, "RPBE-D3": -2.19, "HSE06-D3": -2.76, "ωB97M-V": -2.52}, {"member": "AlMe2Cl", "note": "1.0 per nm²; Al bonded to the surface's N at 2.03 Å, hydrogen-bonded; counted from the monomer, though its vapour can be largely dimers; in r²SCAN+rVV10 its class is unchecked against measurements; in RPA+rSE its class is unchecked against measurements", "RPA+rSE": -1.31, "RPA": -1.14, "r²SCAN+rVV10": -1.41, "rev-vdW-DF2": -1.18, "RPBE-D3": -1.31, "HSE06-D3": -1.47, "ωB97M-V": -1.42}, {"member": "AlMe3", "note": "1.0 per nm²; Al bonded to the surface's N at 2.09 Å; counted from the monomer, though its vapour can be largely dimers; in r²SCAN+rVV10 its class is unchecked against measurements; in RPA+rSE its class is unchecked against measurements", "RPA+rSE": -1.06, "RPA": -0.89, "r²SCAN+rVV10": -1.17, "rev-vdW-DF2": -0.94, "RPBE-D3": -1.02, "HSE06-D3": -1.2, "ωB97M-V": -1.17}], "agreement": {"margin": 0.05, "all methods": {"on_each_member's_sign": {"agree": 3, "disagree": 0}, "on_each_pair's_order": {"agree": 3, "disagree": 0}}, "RPA against RPA+rSE": {"on_each_member's_sign": {"agree": 3, "disagree": 0}, "on_each_pair's_order": {"agree": 3, "disagree": 0}, "mean_difference": 0.18, "mean_absolute_difference_as_percent_of_the_mean_size": 11.4, "mean_absolute_difference_in_changes_between_members_as_percent_of_their_mean_size": 2.3}, "r²SCAN+rVV10 against RPA+rSE": {"on_each_member's_sign": {"agree": 3, "disagree": 0}, "on_each_pair's_order": {"agree": 3, "disagree": 0}, "mean_difference": -0.12, "mean_absolute_difference_as_percent_of_the_mean_size": 7.6, "mean_absolute_difference_in_changes_between_members_as_percent_of_their_mean_size": 3.8}, "rev-vdW-DF2 against RPA+rSE": {"on_each_member's_sign": {"agree": 3, "disagree": 0}, "on_each_pair's_order": {"agree": 3, "disagree": 0}, "mean_difference": 0.133, "mean_absolute_difference_as_percent_of_the_mean_size": 8.4, "mean_absolute_difference_in_changes_between_members_as_percent_of_their_mean_size": 2.3}, "RPBE-D3 against RPA+rSE": {"on_each_member's_sign": {"agree": 3, "disagree": 0}, "on_each_pair's_order": {"agree": 3, "disagree": 0}, "mean_difference": 0.0733, "mean_absolute_difference_as_percent_of_the_mean_size": 4.6, "mean_absolute_difference_in_changes_between_members_as_percent_of_their_mean_size": 13.7}, "HSE06-D3 against RPA+rSE": {"on_each_member's_sign": {"agree": 3, "disagree": 0}, "on_each_pair's_order": {"agree": 3, "disagree": 0}, "mean_difference": -0.23, "mean_absolute_difference_as_percent_of_the_mean_size": 14.6, "mean_absolute_difference_in_changes_between_members_as_percent_of_their_mean_size": 19.1}, "ωB97M-V against RPA+rSE": {"on_each_member's_sign": {"agree": 3, "disagree": 0}, "on_each_pair's_order": {"agree": 3, "disagree": 0}, "mean_difference": -0.123, "mean_absolute_difference_as_percent_of_the_mean_size": 7.8, "mean_absolute_difference_in_changes_between_members_as_percent_of_their_mean_size": 3.1}}}]}